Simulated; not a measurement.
{"property": "nucleation of a metal on a surface: a small cluster, flat against heaped", "metal": "Ir", "atoms": 4, "substrate": "bare ZrN(100)", "series": ["Ir clusters on bare ZrN(100), by the number of atoms", "Clusters of 4 atoms on bare ZrN(100), by the metal", "Clusters of 4 Ir atoms, by the substrate"], "slab": "The slab was cut from the bulk crystal, with 4 atomic layers. The lowest 2 are held at the bulk's places. Its cell has 104 atoms. ", "method": "Plane-wave PAW DFT, with a dipole correction, a 3×3 k-mesh and 0.15 eV of Gaussian smearing, from which the energies are extrapolated to none. r²SCAN+rVV10 (cutoff 570 eV) chose the structures. RPBE (510 eV) and PBEsol (510 eV) relaxed those again wherever they give a value, with no wider search. All are on r²SCAN+rVV10's lattice. In the DFT code each final energy had a search for lower electronic states with collinear spins, which doesn't try every magnetic order. There is no spin–orbit, zero-point or thermal term, and no vibrations were calculated. The free atom is in each method's lowest state, which needn't be the real atom's.", "search": "The learned potentials PET-MAD-S v1.6.0 and PET-OMat-S v1.0.0 (with D3) and a third one relaxed 506 random, grown and altered starts, and any that split or came within 4.3 Å of its periodic image was dropped. r²SCAN+rVV10 at 450 eV on a 2×2 k-mesh shifted off Γ began to relax 18 of their low structures, and went on with 6, of which 2 had the full settings. A potential also chose some of the relaxations' steps, but every structure here ends on DFT's own forces (at most 0.06 eV/Å, or 0.08 in the other relaxed methods).", "definitions": "A cluster is heaped if an atom sits on top of others, or stands over 1.2 Å above one and clearly further from the slab, so an upright one counts. Any other is called flat, and can be tilted, puckered or even three-dimensional. Either may be a saddle. One under which a bond of the slab has parted counts apart, as reacted. Reactions, alloying and defects weren't searched for. But for their difference, the energies are of the lower of flat and heaped, and a positive binding is a gain.", "known_errors": "This method missed our own marks against measurements. In r²SCAN+rVV10, dimers' binding on metals had a median error of 47% (0.09 eV; always guessing the measured median gives 34%), too strong in 6 of 14, with the right sign in 10 of 11 changes over 0.1 eV. Lone atoms' binding, nearly all on metals, had a median error of 26% (0.53 eV; always guessing the measured median gives 15%), too strong in 21 of 26, with the right sign in 48 of 62 changes over 0.1 eV. Whether the flat cluster of six is the lower gave the observed wetting in 50 of 59 pairs, and wrongly said 'wets' in 9 and 'does not wet' in 0, while guessing that metals alone are wetted gets 50. No nitride, silica or passivated face was among these. A search of twice the effort from another seed, on 25 random pairs of this sort, ended over 0.1 eV lower for 8 of 129 structures and as much higher for 1 (by at most 1.2 eV, or 11% of that one's binding against free atoms). It found 6 forms that the first hadn't, and missed 3. With a denser mesh (and a metal one layer thicker) or a wider sheet, the binding per atom of 12 clusters of four against free atoms moved by at most 0.09 eV (2%). Heaped less flat moved by at most 0.11 eV (10% of its mean size), but for one case whose new search missed the lowest heap, by 2.0 eV.", "doubts": ["Some of these results are doubtful; see the notes after them."], "energies_eV": {"heaped less flat, for the whole cluster (positive if flat is lower)": {"r²SCAN+rVV10": -1.1, "RPBE": -1.17, "PBEsol": -0.94}, "binding per atom, against lone adatoms": {"r²SCAN+rVV10": 0.68, "RPBE": 0.69, "PBEsol": 0.85}, "binding of the last atom, against a lone adatom": {"r²SCAN+rVV10": 1.35, "RPBE": 1.08, "PBEsol": 1.55}, "energy per atom over the bulk metal": {"r²SCAN+rVV10": 1.16, "RPBE": 1.01, "PBEsol": 1.34}, "binding per atom, against free atoms": {"r²SCAN+rVV10": 6.42, "RPBE": 5.52, "PBEsol": 7.04}, "binding against two clusters, of 2 and 2 atoms": {"r²SCAN+rVV10": 1.55, "RPBE": 1.64, "PBEsol": 1.52}}, "agreement_on_the_sign": {"heaped less flat, for the whole cluster (positive if flat is lower)": "all 3 methods agree", "binding per atom, against lone adatoms": "all 3 methods agree"}, "structures_in_r²SCAN+rVV10": {"surface_cell_ang": [[11.67, 0.0], [0.0, 11.67]], "flat": {"shape": "a line", "raised_atoms": 0, "distances_between_neighbours_ang": [2.7, 2.7, 2.72], "each_atom's_nearest_in_the_slab_ang": ["N 2.08", "N 1.98", "N 1.98", "N 2.07"], "heights_over_the_clean_slab's_highest_atom_but_H_ang": [1.76, 1.72, 1.72, 1.76], "largest_move_of_a_slab_atom_but_H_ang": 0.25, "bader_charge_e": -2.49, "atoms'_Hirshfeld_moments_muB": [0.0, 0.2, 0.2, 0.0], "moment_of_the_cell_muB": 0.1, "work_function_eV": 3.87, "binding_within_the_cluster_lifted_off_and_frozen_eV": 7.72, "binding_of_that_frozen_cluster_to_the_slab_eV": 16.87, "distance_to_its_periodic_image_ang": 6.7, "atoms_from_its_middle_ang": ["Ir -3.37 2.25 0.02", "Ir -1.13 0.76 -0.02", "Ir 1.13 -0.76 -0.02", "Ir 3.37 -2.25 0.02"], "nearest_slab_atoms_ang": ["N 1.32 -0.88 -1.98", "N -1.32 0.88 -1.98", "N 4.10 -2.73 -1.86", "N -4.10 2.74 -1.86", "Zr -3.61 0.40 -1.73", "Zr 3.60 -0.40 -1.73", "Zr -1.75 3.18 -1.73", "Zr 1.75 -3.18 -1.73", "Zr 0.94 1.41 -1.72", "Zr -0.94 -1.41 -1.72"]}, "heaped": {"shape": "three-dimensional", "raised_atoms": 1, "distances_between_neighbours_ang": [2.44, 2.51, 2.51, 2.81, 2.81], "each_atom's_nearest_in_the_slab_ang": ["N 1.99", "N 2.03", "N 2.03", "Zr 3.45"], "heights_over_the_clean_slab's_highest_atom_but_H_ang": [1.68, 1.73, 1.73, 3.37], "largest_move_of_a_slab_atom_but_H_ang": 0.29, "bader_charge_e": -2.34, "atoms'_Hirshfeld_moments_muB": [0.0, 0.0, 0.0, 0.0], "moment_of_the_cell_muB": 0.0, "work_function_eV": 3.69, "binding_within_the_cluster_lifted_off_and_frozen_eV": 11.09, "binding_of_that_frozen_cluster_to_the_slab_eV": 14.6, "distance_to_its_periodic_image_ang": 8.0, "atoms_from_its_middle_ang": ["Ir -1.46 -0.29 -0.45", "Ir 0.22 1.96 -0.40", "Ir 0.96 -1.72 -0.40", "Ir 0.27 0.05 1.24"], "nearest_slab_atoms_ang": ["N -1.73 -0.35 -2.42", "N 1.02 -2.20 -2.38", "N 0.09 2.42 -2.37", "Zr 0.62 0.12 -2.19", "Zr -1.26 -2.60 -2.07", "Zr -2.16 1.91 -2.08", "Zr 3.24 -1.69 -2.10", "Zr 2.34 2.81 -2.10", "Zr -3.91 -0.79 -2.12", "Zr 1.47 -4.36 -2.15", "Zr -0.34 4.60 -2.15"]}}, "lone_adatom": {"binding_against_the_free_atom_eV": {"r²SCAN+rVV10": 5.75, "RPBE": 4.83, "PBEsol": 6.19}, "in_r²SCAN+rVV10": {"each_atom's_nearest_in_the_slab_ang": ["N 2.02"], "heights_over_the_clean_slab's_highest_atom_but_H_ang": [1.71], "largest_move_of_a_slab_atom_but_H_ang": 0.31, "bader_charge_e": -1.05, "atoms'_Hirshfeld_moments_muB": [0.9], "moment_of_the_cell_muB": 0.9, "work_function_eV": 3.02}}, "free_atom's_unpaired_electrons": {"r²SCAN+rVV10": 3.0, "RPBE": 3.0, "PBEsol": 3.0}, "bulk_metal_cohesive_energy_eV": {"r²SCAN+rVV10": 7.58, "RPBE": 6.53, "PBEsol": 8.38}, "clean_slab_in_r²SCAN+rVV10": {"work_function_eV": 2.29}, "other_runs": "Those of the lone adatom, the clean slab and the other references are in this pair's record of two atoms, and each smaller cluster's in its own.", "notes_on_the_results": {"doubts": ["The program questioned the state or energy of the heaped cluster of 3 in r²SCAN+rVV10 (density_in_vacuum), the heaped cluster of 3 in RPBE (density_in_vacuum) and the heaped cluster in RPBE (density_in_vacuum)."]}, "run_times": ["relaxations with a learned potential, and not DFT, 5 runs (108 atoms): 1 to 17 s each on one shared H100.", "search for a cluster's structures on the learned potential PET-MAD-S v1.6.0 (108 atoms): 596 s on 8 vCPUs (AMD EPYC).", "search for a cluster's structures on the learned potential PET-OMat-S v1.0.0 (108 atoms): 390 s on 8 vCPUs (AMD EPYC).", "r²SCAN+rVV10 points of a first look at a cluster, in the DFT code, 9 runs (108 atoms): 114 to 1,417 s each on 16 vCPUs (AMD EPYC, Intel Xeon).", "r²SCAN+rVV10 points of a first look at a cluster (first steps chosen on PET-MAD-S v1.6.0, corrected to them), in the DFT code, 7 runs (108 atoms): 172 to 266 s each on 16 vCPUs (AMD EPYC, Intel Xeon).", "r²SCAN+rVV10 points of a first look at a cluster (first steps chosen on PET-OMat-S v1.0.0, corrected to them), in the DFT code, 2 runs (108 atoms): 262 to 340 s each on 16 vCPUs (AMD EPYC, Intel Xeon).", "r²SCAN+rVV10 points that relax a cluster (first steps chosen on PET-MAD-S v1.6.0, corrected to them), in the DFT code (108 atoms): 366 s on 16 vCPUs (Intel Xeon).", "r²SCAN+rVV10 points that relax a cluster (first steps chosen on PET-OMat-S v1.0.0, corrected to them), in the DFT code (108 atoms): 623 s on 16 vCPUs (AMD EPYC).", "r²SCAN+rVV10 points that relax a cluster, with the search for lower states (first steps chosen on PET-OMat-S v1.0.0, corrected to them), in the DFT code (108 atoms): 863 s on 32 vCPUs (AMD EPYC).", "r²SCAN+rVV10 points that relax a cluster, with the search for lower states (first steps chosen on PET-MAD-S v1.6.0, corrected to them), in the DFT code (108 atoms): 1,220 s on 32 vCPUs (AMD EPYC).", "RPBE points that relax a cluster, with the search for lower states (first steps chosen on PET-OMat-S v1.0.0, corrected to them), in the DFT code (108 atoms): 506 s on 32 vCPUs (Intel Xeon).", "PBEsol points that relax a cluster, with the search for lower states (first steps chosen on PET-OMat-S v1.0.0, corrected to them), in the DFT code (108 atoms): 298 s on 32 vCPUs (AMD EPYC).", "r²SCAN+rVV10 single points of a cluster lifted off its slab, with the search for lower states, in the DFT code, 2 runs (4 atoms): 369 to 872 s each on 8 vCPUs (AMD EPYC).", "RPBE points that relax a cluster, with the search for lower states (first steps chosen on PET-MAD-S v1.6.0, corrected to them), in the DFT code (108 atoms): 252 s on 32 vCPUs (AMD EPYC).", "PBEsol points that relax a cluster, with the search for lower states (first steps chosen on PET-MAD-S v1.6.0, corrected to them), in the DFT code (108 atoms): 866 s on 32 vCPUs (Intel Xeon)."]}